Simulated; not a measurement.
{"series": "Local modes of B_Si–Na_i in α-quartz SiO₂, by charge", "what_changes": "the charge", "about": "These values are gathered from the members' own records, and the series may have further members that aren't given here. A pair of members is compared in the methods that have both. The methods disagree on it if two put it in opposite orders, each by more than any stated margin, and it's otherwise too close to tell if one is within that margin. Signs are counted likewise. A percentage is null where the mean size is within the margin. Agreement between methods doesn't show that they're right.", "quantities": [{"quantity": "the harmonic wavenumber of the highest local vibrational mode of the defect's light atoms and their neighbours, in cm⁻¹", "methods_and_checks": ["Plane-wave PAW DFT in VASP, by finite displacements, in cells of 64 to 224 sites. Each method relaxes the defect itself, on one fixed lattice. A mode counts as local only outside the host's phonon bands, so a defect with none may still vibrate faster than one whose mode lies in a gap between them. Another method's value is for the mode that is highest in r²SCAN, though it may not be that method's own highest. It's r²SCAN's value times their ratio, which may be from a smaller cell or fewer k-points. A small v is a vacancy. For modes of heavier atoms, r²SCAN passed a check against 45 measured lines in semiconductors, with none in an oxide. It found no mode for one. Its harmonic values of the rest were 2.0% off on average and 9% at worst, and its changes between defects in one host were 8% off, with the right sign in 269 of the 270 that were over 3%. HSE06 was about 2% off, and PBEsol and RPBE 3 to 4% too low."], "members": [{"member": "0", "note": "In r²SCAN it lies in the gap between the host's phonon bands, from 861 to 1062 cm⁻¹. It's mostly a motion of the atoms about the light ones.", "r²SCAN": 988.0, "HSE06": 1003.0, "PBEsol": 971.0, "RPBE": 952.0}, {"member": "+1", "note": "In r²SCAN it lies 14% above the host's phonon bands. The light atom with the largest share is B (59%), which is nearest to O at 1.35 Å and O at 1.36 Å.", "r²SCAN": 1398.0, "HSE06": 1427.0, "PBEsol": 1360.0, "RPBE": 1358.0}], "agreement": {"margin": 10.0, "all methods": {"on_each_member's_sign": {"agree": 2, "disagree": 0}, "on_each_pair's_order": {"agree": 1, "disagree": 0}}, "HSE06 against r²SCAN": {"on_each_member's_sign": {"agree": 2, "disagree": 0}, "on_each_pair's_order": {"agree": 1, "disagree": 0}, "mean_difference": 22.0, "mean_absolute_difference_as_percent_of_the_mean_size": 1.8, "mean_absolute_difference_in_changes_between_members_as_percent_of_their_mean_size": 3.4}, "PBEsol against r²SCAN": {"on_each_member's_sign": {"agree": 2, "disagree": 0}, "on_each_pair's_order": {"agree": 1, "disagree": 0}, "mean_difference": -27.5, "mean_absolute_difference_as_percent_of_the_mean_size": 2.3, "mean_absolute_difference_in_changes_between_members_as_percent_of_their_mean_size": 5.1}, "RPBE against r²SCAN": {"on_each_member's_sign": {"agree": 2, "disagree": 0}, "on_each_pair's_order": {"agree": 1, "disagree": 0}, "mean_difference": -38.0, "mean_absolute_difference_as_percent_of_the_mean_size": 3.2, "mean_absolute_difference_in_changes_between_members_as_percent_of_their_mean_size": 1.0}}}]}